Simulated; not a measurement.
{"formula": "CuAu2F8", "space_group": "P2_1/c", "property": "band gap", "method": {"name": "HSE06, without phonons or spin–orbit coupling, but for the values that name the coupling", "program": "dft", "known_error": "In our tests on 44 magnetic insulators of 3d metals, HSE06 missed the measured gap, mostly an edge of absorption, by 0.7 eV on average, and was usually too wide."}, "notes": ["The least direct gap is taken within one spin.", "Excitations within a partly filled d shell can absorb light far below this gap.", "That is with the moments along c, and is only an estimate, since a magnet's band edges may be other states in the two methods.", "Coordinates of k are in the reciprocal axes of the conventional cell.", "The remaining notes are on the crystal's structure and ground state.", "r²SCAN can choose the wrong magnetic order, or give one to a crystal that really has none."], "values": {"band_gap_eV": 3.8, "gap_type": "indirect, but nearly direct", "valence_top_at": "zone-boundary point k = (0.5, 0, −1)", "conduction_bottom_at": "zone-boundary point k = (0, 0, 0.5)", "least_direct_gap_eV": 3.82, "least_direct_gap_at": "zone-boundary point k = (0, 0, 0.5)", "band_gap_with_spin_orbit_eV": 3.81, "sizes_of_the_largest_moments_within_atomic_spheres_μB": {"Cu": 0.83}}, "structure": {"cell": {"a": 5.31, "b": 10.902, "c": 7.626, "beta": 136.75}, "sites": [["Cu", "2a", 0, 0, 0], ["Au", "4e", 0.2328, 0.1828, 0.7615], ["F", "4e", 0.082, 0.0273, 0.7944], ["F", "4e", 0.0829, 0.726, 0.2478], ["F", "4e", 0.3722, 0.1626, 0.2281], ["F", "4e", 0.4506, 0.5909, 0.7426]], "relaxed_in": "r²SCAN", "starting_structure": "a guess, made by putting other elements into another crystal's structure, and relaxing or resizing it with learned potentials"}, "ground_state": {"method": "r²SCAN", "program": "dft", "energy_above_hull_meV_per_atom": 0, "band_gap_eV": 1.01, "band_gap_with_spin_orbit_eV": 1.02, "magnetic_order": "ferromagnetic"}, "notes_on_the_results": {"notes": ["Both edges belong to the minority spin.", "The gap with spin–orbit coupling is HSE06's, plus the 0.01 eV that the coupling adds to the gap in r²SCAN on this structure."]}, "run_times": {"this_property": ["HSE06 single point with band energies (22 atoms, 24 k-points, bands at 5 k-points, spin-polarised): 95 s on 16 vCPUs (AMD EPYC)."]}}